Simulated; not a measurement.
{"material": "C2/m Y₂Si₂O₇(010) on F-43m InSb(110)", "family": "junctions of semiconductors and insulators", "design": {"substrate": "InSb", "film": "Y2Si2O7", "fit": 1}, "method": "One abrupt interface between two stoichiometric slabs in vacuum, at 0 K, with the film strained to the substrate. Indices are on the axes of each space group's standard setting. Each crystal was relaxed beforehand in r²SCAN+rVV10 in VASP. The learned potential PET-MAD ranked its faces and endings, and with D3 chose the arrangement, and but for magnetic metals and some other magnets set the film's thinning and inner displacements and each slab's far face, which DFT holds as they are. r²SCAN+rVV10 in our DFT code (PAW, 480 eV, dipole correction) relaxed up to 6 Å on each side of the interface, and the same atoms of each slab alone, for up to three pairs of endings. The values are those of the pair with the highest work of separation less the cost of its two cuts, which is the potential's less what the bare slabs gain in DFT. Band edges are those of the unstrained bulk crystals in HSE06, plus any spin–orbit shift from r²SCAN in VASP, lined up by the atoms' potentials in each slab's middle, and followed to the interface along any field there.", "check_against_measurements": {"summary": "The valence offsets were compared with published measurements on 103 pairs, whatever face was measured, and the conduction offsets on 40, many of them derived from measured gaps. They were 0.91 and 0.93 eV off (root mean square). Half of the valence offsets were within 0.38 eV, but 19 missed by over 1 eV, and the worst by 3.9 eV. Sorted afterwards, those with a face that is said to be made neutral by a partly filled plane, or with a warning of a field, did no better than predicting no change, and those with a gap of over 6 eV were about 1.2 eV off. The work and the dipole are unchecked. About a fifth of the library was added after this comparison: most of its magnets, ordered alloys and semimetals, every crystal of over 24 atoms, and those with Pr, Nd or a noble gas.", "properties": {"valence offset": {"bar": "missed, with a mean error in a change of 0.92 eV, against a bar of 0.35 and 1.76 for predicting no change", "least_change_taken_as_resolved": "0.95 eV"}, "conduction offset": {"bar": "missed, with a mean error in a change of 0.70 eV, against a bar of 0.35 and 1.42 for predicting no change", "least_change_taken_as_resolved": "0.95 eV"}}}, "known_limit": "Our DFT code often warns that a k-mesh, which is shifted off Γ, lacks the crystal's symmetry. For 107 bulk crystals with that warning, the HSE06 gaps were within 0.1 eV of VASP's. Its effect on the slabs is untested.", "warnings": ["Nothing tests how far the two crystals would react in time, or whether this interface could be grown. Other faces, endings or oxygen contents can give very different values."], "caution": "Some of these results are doubtful; see the notes after them.", "substrate": {"formula": "InSb", "space_group": "F-43m", "lattice_lengths_A": [6.528, 6.528, 6.528], "face": "(110)", "cells_in_the_ending": 1, "outer_planes_before_relaxing": "InSb, InSb at 2.3 Å", "on_the_relaxed_bare_face": "each element's outermost atom lies at a depth of 0.0 Å for Sb and 0.8 Å for In", "hse06_gap_eV": 0.09, "r2scan_rvv10_gap_without_spin_orbit_coupling_eV": 0.09, "spin_orbit_coupling_included": true, "bare_ionisation_energy_eV": 4.59, "bare_electron_affinity_eV": 4.51}, "film": {"formula": "Y2Si2O7", "space_group": "C2/m", "lattice_lengths_A": [6.876, 8.965, 4.718], "face": "(010)", "cells_in_the_ending": 1, "outer_planes_before_relaxing": "Y, O₂ at 0.4 Å, Si₂O₃ at 1.7 Å", "on_the_relaxed_bare_face": "each element's outermost atom lies at a depth of 0.0 Å for Y, 0.1 Å for O and 1.5 Å for Si", "note": "The lattice lengths are the unstrained crystal's, and the bare levels the strained film's.", "hse06_gap_eV": 6.62, "r2scan_rvv10_gap_without_spin_orbit_coupling_eV": 5.37, "spin_orbit_coupling_included": true, "bare_ionisation_energy_eV": 6.05, "bare_electron_affinity_eV": -0.56}, "fit": "3 cells of Y₂Si₂O₇(010) on 3 of InSb(110), with [001] along [1-10], in 90.4 Å² and 225 atoms; the film is strained by −1.3% and −3.9% in the plane and +3.3% along its normal", "values": {"valence_offset_eV": -3.34, "conduction_offset_eV": 3.19, "work_of_separation_J_per_m2": 0.55, "shortest_distance_across_A": 2.17, "interface_dipole_eV": -1.88, "alignment": "straddling (type I), with the lower conduction edge in InSb and the higher valence edge in InSb"}, "standard_errors": {}, "definitions": {"valence_offset_eV": "The film's valence edge less the substrate's.", "conduction_offset_eV": "The film's conduction edge less the substrate's.", "work_of_separation_J_per_m2": "The energy to part the interface into two relaxed slabs, with the film still strained.", "shortest_distance_across_A": "The shortest distance between an atom of the substrate and one of the film.", "interface_dipole_eV": "How far joining raises the film's levels against the substrate's, from where a common vacuum level puts them."}, "search": ["the learned potential PET-MAD, with D3's dispersion, relaxed 32 placings, and has a work of separation of 0.57 J/m² for this one", "InSb ends, before relaxing and in one cell of its face, in InSb, InSb at 2.3 Å", "Y₂Si₂O₇ ends, before relaxing and in one cell of its face, in Y, O₂ at 0.4 Å, Si₂O₃ at 1.7 Å"], "other_endings": [], "bonding": "shortest distance across 2.17 Å (O–In, the film's atom first); contacts within 1.17 times their covalent radii and 0.7 Å of both atoms' shortest: O–In 3.3 per nm² at 2.17–2.28 Å, Y–Sb 4.4 per nm² at 3.10–3.48 Å", "structure": {"cell_A": [[4.616, 0.0, 0.0], [0.0, 19.583, 0.0], [0.0, 0.0, 60.48]], "symbols": "In Sb In Sb In Sb In Sb In Sb In Sb In Sb In Sb In Sb In Sb In Sb In Sb In Sb In Sb In Sb In Sb In Sb In Sb In Sb In Sb In Sb In Sb In Sb In Sb In Sb In Sb In Sb In Sb In Sb In Sb Y O O Si Si O O O O O Y Y O O Si Si O O O O O Y Y O O Si Si O O O O O Y Y O O Si Si O O O O O Y Y O O Si Si O O O O O Y Y O O Si Si O O O O O Y Y O O Si Si O O O O O Y Y O O Si Si O O O O O Y Y O O Si Si O O O O O Y Y O O Si Si O O O O O Y Y O O Si Si O O O O O Y Y O O Si Si O O O O O Y Y O O Si Si O O O O O Y Y O O Si Si O O O O O Y Y O O Si Si O O O O O Y", "substrate_atoms": 60, "positions_from_the_learned_potential_A": [[2.3, 3.73, 8.67], [0.0, 5.1, 7.86], [0.01, 19.53, 10.36], [2.31, 1.58, 10.45], [2.31, 3.26, 12.72], [0.0, 4.9, 12.72], [0.0, 0.0, 15.03], [2.31, 1.63, 15.03], [2.31, 3.26, 17.34], [0.0, 4.9, 17.34], [0.0, 0.0, 19.65], [2.31, 1.63, 19.65], [2.31, 3.26, 21.96], [0.0, 4.9, 21.96], [0.0, 0.0, 24.26], [2.31, 1.63, 24.26], [2.38, 3.19, 26.5], [0.11, 4.8, 26.5], [0.32, 0.6, 29.64], [2.59, 1.97, 28.93], [2.3, 10.26, 8.67], [0.0, 11.63, 7.86], [0.01, 6.47, 10.36], [2.31, 8.11, 10.45], [2.31, 9.79, 12.72], [0.0, 11.42, 12.72], [0.0, 6.53, 15.03], [2.31, 8.16, 15.03], [2.31, 9.79, 17.34], [0.0, 11.42, 17.34], [0.0, 6.53, 19.65], [2.31, 8.16, 19.65], [2.31, 9.79, 21.96], [0.0, 11.42, 21.96], [0.0, 6.53, 24.26], [2.31, 8.16, 24.26], [2.33, 10.01, 26.41], [4.6, 11.64, 26.74], [0.56, 6.97, 28.12], [2.86, 8.35, 28.62], [2.3, 16.79, 8.67], [0.0, 18.15, 7.86], [0.01, 13.0, 10.36], [2.31, 14.64, 10.45], [2.31, 16.32, 12.72], [0.0, 17.95, 12.72], [0.0, 13.06, 15.03], [2.31, 14.69, 15.03], [2.31, 16.32, 17.34], [0.0, 17.95, 17.34], [0.0, 13.06, 19.65], [2.31, 14.69, 19.65], [2.31, 16.32, 21.96], [0.0, 17.95, 21.96], [0.0, 13.06, 24.26], [2.31, 14.69, 24.26], [2.15, 16.53, 26.39], [4.49, 18.14, 26.84], [4.14, 13.4, 29.14], [1.85, 15.08, 28.83], [1.11, 3.88, 52.62], [2.64, 5.44, 52.56], [4.2, 2.32, 52.56], [3.44, 2.02, 51.17], [3.39, 5.74, 51.17], [4.19, 7.14, 51.16], [2.22, 3.09, 51.02], [0.0, 4.66, 51.01], [4.34, 2.11, 49.8], [2.5, 5.65, 49.8], [1.11, 3.88, 49.28], [1.88, 7.14, 48.25], [1.75, 2.35, 47.81], [0.47, 5.4, 47.81], [4.19, 5.3, 46.46], [2.64, 2.45, 46.46], [3.42, 3.87, 46.46], [3.02, 6.39, 46.46], [3.82, 1.36, 46.45], [0.47, 5.39, 45.1], [1.75, 2.36, 45.1], [1.88, 7.14, 44.69], [1.11, 3.87, 43.59], [2.52, 5.62, 43.19], [4.31, 2.13, 43.19], [3.42, 2.03, 41.83], [3.41, 5.72, 41.83], [4.19, 7.14, 41.83], [2.25, 3.13, 41.83], [4.59, 4.62, 41.83], [4.31, 2.13, 40.47], [2.52, 5.62, 40.47], [1.11, 3.87, 40.06], [1.88, 7.14, 38.96], [1.75, 2.35, 38.56], [0.47, 5.39, 38.56], [4.19, 5.3, 37.2], [2.64, 2.45, 37.2], [3.42, 3.87, 37.2], [3.02, 6.39, 37.2], [3.82, 1.36, 37.2], [0.47, 5.39, 35.84], [1.75, 2.34, 35.85], [1.88, 7.13, 35.42], [1.12, 3.86, 34.36], [2.49, 5.6, 33.92], [4.27, 2.1, 33.99], [3.47, 1.97, 32.58], [3.39, 5.72, 32.55], [4.15, 7.14, 32.69], [2.3, 3.11, 32.58], [4.61, 4.64, 32.62], [4.53, 2.05, 31.35], [2.6, 5.52, 31.17], [1.17, 3.93, 30.95], [4.19, 16.93, 52.62], [1.1, 18.49, 52.56], [2.66, 15.37, 52.56], [1.9, 15.07, 51.17], [1.86, 18.79, 51.17], [2.65, 0.61, 51.16], [0.68, 16.15, 51.02], [3.08, 17.72, 51.01], [2.8, 15.16, 49.8], [0.96, 18.7, 49.8], [4.19, 16.93, 49.28], [0.34, 0.61, 48.25], [0.21, 15.4, 47.81], [3.55, 18.46, 47.81], [2.66, 18.35, 46.46], [1.1, 15.51, 46.46], [1.88, 16.93, 46.46], [1.48, 19.45, 46.46], [2.28, 14.41, 46.45], [3.55, 18.45, 45.1], [0.21, 15.41, 45.1], [0.34, 0.61, 44.69], [4.19, 16.93, 43.59], [0.98, 18.67, 43.19], [2.78, 15.19, 43.19], [1.89, 15.09, 41.83], [1.87, 18.77, 41.83], [2.65, 0.61, 41.83], [0.71, 16.18, 41.83], [3.05, 17.68, 41.83], [2.78, 15.18, 40.47], [0.98, 18.68, 40.47], [4.19, 16.93, 40.06], [0.34, 0.61, 38.96], [0.22, 15.41, 38.56], [3.55, 18.45, 38.56], [2.66, 18.35, 37.2], [1.1, 15.51, 37.2], [1.88, 16.93, 37.2], [1.48, 19.45, 37.2], [2.28, 14.41, 37.2], [3.53, 18.44, 35.82], [0.2, 15.44, 35.84], [0.36, 0.59, 35.43], [4.17, 16.94, 34.29], [0.95, 18.69, 33.82], [2.66, 15.28, 34.1], [1.92, 15.07, 32.65], [1.82, 18.77, 32.44], [2.63, 0.59, 32.49], [0.78, 16.22, 32.52], [3.03, 17.68, 32.43], [3.03, 15.02, 31.5], [0.9, 18.64, 31.06], [4.16, 16.71, 30.82], [2.65, 10.41, 52.62], [4.18, 11.96, 52.56], [1.12, 8.85, 52.56], [0.37, 8.54, 51.17], [0.32, 12.26, 51.17], [1.11, 13.67, 51.16], [3.76, 9.62, 51.02], [1.54, 11.19, 51.01], [1.27, 8.63, 49.8], [4.03, 12.18, 49.8], [2.65, 10.4, 49.28], [3.42, 13.67, 48.25], [3.29, 8.87, 47.81], [2.01, 11.93, 47.81], [1.12, 11.82, 46.46], [4.18, 8.98, 46.46], [0.34, 10.4, 46.46], [4.56, 12.92, 46.46], [0.75, 7.89, 46.45], [2.01, 11.92, 45.1], [3.29, 8.88, 45.1], [3.42, 13.67, 44.69], [2.65, 10.4, 43.59], [4.06, 12.14, 43.19], [1.24, 8.66, 43.19], [0.35, 8.56, 41.83], [0.33, 12.25, 41.83], [1.11, 13.67, 41.83], [3.79, 9.66, 41.83], [1.51, 11.15, 41.83], [1.24, 8.66, 40.47], [4.06, 12.15, 40.47], [2.65, 10.4, 40.06], [3.42, 13.67, 38.96], [3.29, 8.88, 38.56], [2.01, 11.92, 38.56], [1.12, 11.82, 37.2], [4.18, 8.98, 37.2], [0.34, 10.4, 37.2], [4.56, 12.92, 37.2], [0.75, 7.89, 37.2], [1.99, 11.96, 35.84], [3.27, 8.91, 35.85], [3.44, 13.69, 35.43], [2.56, 10.43, 34.38], [3.9, 12.2, 33.79], [1.19, 8.69, 33.96], [0.29, 8.55, 32.59], [0.25, 12.32, 32.49], [1.02, 13.73, 32.68], [3.69, 9.65, 32.65], [1.45, 11.23, 32.58], [1.07, 8.8, 31.22], [4.14, 12.12, 31.01], [2.59, 10.31, 30.99]], "relaxed_positions_A": [[2.3, 3.73, 8.67], [0.0, 5.1, 7.86], [0.01, 19.53, 10.36], [2.31, 1.58, 10.45], [2.31, 3.26, 12.72], [0.0, 4.9, 12.72], [0.0, 0.0, 15.03], [2.31, 1.63, 15.03], [2.31, 3.26, 17.34], [0.0, 4.9, 17.34], [0.0, 0.0, 19.65], [2.31, 1.63, 19.65], [2.31, 3.26, 21.96], [0.0, 4.9, 21.96], [0.0, 0.0, 24.26], [2.31, 1.63, 24.26], [2.41, 3.18, 26.5], [0.12, 4.78, 26.51], [0.3, 0.58, 29.66], [2.57, 1.94, 28.92], [2.3, 10.26, 8.67], [0.0, 11.63, 7.86], [0.01, 6.47, 10.36], [2.31, 8.11, 10.45], [2.31, 9.79, 12.72], [0.0, 11.42, 12.72], [0.0, 6.53, 15.03], [2.31, 8.16, 15.03], [2.31, 9.79, 17.34], [0.0, 11.42, 17.34], [0.0, 6.53, 19.65], [2.31, 8.16, 19.65], [2.31, 9.79, 21.96], [0.0, 11.42, 21.96], [0.0, 6.53, 24.26], [2.31, 8.16, 24.26], [2.34, 9.99, 26.43], [4.61, 11.62, 26.76], [0.53, 6.95, 28.18], [2.84, 8.31, 28.66], [2.3, 16.79, 8.67], [0.0, 18.15, 7.86], [0.01, 13.0, 10.36], [2.31, 14.64, 10.45], [2.31, 16.32, 12.72], [0.0, 17.95, 12.72], [0.0, 13.06, 15.03], [2.31, 14.69, 15.03], [2.31, 16.32, 17.34], [0.0, 17.95, 17.34], [0.0, 13.06, 19.65], [2.31, 14.69, 19.65], [2.31, 16.32, 21.96], [0.0, 17.95, 21.96], [0.0, 13.06, 24.26], [2.31, 14.69, 24.26], [2.15, 16.52, 26.42], [4.49, 18.16, 26.83], [4.14, 13.41, 29.15], [1.83, 15.07, 28.83], [1.11, 3.88, 52.63], [2.64, 5.44, 52.56], [4.2, 2.32, 52.57], [3.45, 2.02, 51.17], [3.4, 5.74, 51.17], [4.19, 7.14, 51.16], [2.22, 3.09, 51.02], [0.01, 4.67, 51.02], [4.35, 2.11, 49.8], [2.5, 5.65, 49.8], [1.12, 3.88, 49.28], [1.88, 7.14, 48.26], [1.75, 2.35, 47.81], [0.47, 5.41, 47.81], [4.2, 5.3, 46.46], [2.64, 2.46, 46.46], [3.42, 3.88, 46.46], [3.02, 6.4, 46.46], [3.82, 1.36, 46.46], [0.47, 5.4, 45.1], [1.76, 2.36, 45.1], [1.88, 7.14, 44.7], [1.11, 3.88, 43.6], [2.53, 5.62, 43.19], [4.32, 2.13, 43.19], [3.43, 2.03, 41.83], [3.41, 5.72, 41.83], [4.19, 7.14, 41.83], [2.25, 3.13, 41.83], [4.59, 4.63, 41.83], [4.32, 2.13, 40.47], [2.52, 5.62, 40.47], [1.12, 3.88, 40.07], [1.88, 7.14, 38.97], [1.76, 2.36, 38.56], [0.47, 5.4, 38.56], [4.2, 5.3, 37.2], [2.64, 2.46, 37.2], [3.42, 3.88, 37.2], [3.02, 6.4, 37.2], [3.82, 1.36, 37.2], [0.48, 5.39, 35.85], [1.75, 2.34, 35.85], [1.88, 7.14, 35.42], [1.13, 3.86, 34.37], [2.5, 5.6, 33.92], [4.27, 2.11, 34.0], [3.47, 1.98, 32.58], [3.4, 5.72, 32.56], [4.15, 7.15, 32.67], [2.3, 3.11, 32.57], [4.62, 4.64, 32.63], [4.53, 2.06, 31.35], [2.62, 5.51, 31.16], [1.16, 3.94, 30.95], [4.19, 16.94, 52.63], [1.1, 18.49, 52.56], [2.66, 15.38, 52.57], [1.91, 15.07, 51.17], [1.86, 18.79, 51.17], [2.65, 0.61, 51.16], [0.68, 16.15, 51.02], [3.08, 17.72, 51.02], [2.81, 15.16, 49.8], [0.96, 18.71, 49.8], [4.19, 16.93, 49.28], [0.34, 0.61, 48.26], [0.21, 15.4, 47.81], [3.55, 18.46, 47.81], [2.66, 18.35, 46.46], [1.11, 15.51, 46.46], [1.88, 16.93, 46.46], [1.48, 19.45, 46.46], [2.29, 14.42, 46.46], [3.55, 18.45, 45.1], [0.22, 15.42, 45.1], [0.35, 0.61, 44.7], [4.19, 16.93, 43.6], [0.99, 18.67, 43.19], [2.78, 15.19, 43.19], [1.89, 15.09, 41.83], [1.88, 18.78, 41.83], [2.65, 0.61, 41.83], [0.71, 16.19, 41.83], [3.06, 17.68, 41.83], [2.78, 15.19, 40.47], [0.99, 18.68, 40.47], [4.19, 16.93, 40.07], [0.34, 0.61, 38.97], [0.22, 15.41, 38.56], [3.55, 18.45, 38.56], [2.66, 18.35, 37.2], [1.11, 15.51, 37.2], [1.88, 16.93, 37.2], [1.48, 19.45, 37.2], [2.29, 14.42, 37.2], [3.54, 18.44, 35.83], [0.2, 15.44, 35.85], [0.36, 0.59, 35.44], [4.18, 16.94, 34.31], [0.96, 18.7, 33.83], [2.66, 15.29, 34.12], [1.93, 15.07, 32.67], [1.83, 18.78, 32.45], [2.63, 0.6, 32.47], [0.79, 16.23, 32.52], [3.04, 17.69, 32.44], [3.06, 15.01, 31.54], [0.9, 18.63, 31.08], [4.16, 16.71, 30.84], [2.65, 10.41, 52.63], [4.18, 11.97, 52.56], [1.12, 8.85, 52.57], [0.37, 8.55, 51.17], [0.32, 12.27, 51.17], [1.12, 13.67, 51.16], [3.76, 9.62, 51.02], [1.55, 11.19, 51.02], [1.27, 8.64, 49.8], [4.04, 12.18, 49.8], [2.65, 10.41, 49.28], [3.42, 13.67, 48.26], [3.29, 8.88, 47.81], [2.01, 11.93, 47.81], [1.12, 11.83, 46.46], [4.18, 8.98, 46.46], [0.34, 10.41, 46.46], [4.56, 12.92, 46.46], [0.75, 7.89, 46.46], [2.01, 11.92, 45.1], [3.29, 8.89, 45.1], [3.42, 13.67, 44.7], [2.65, 10.4, 43.6], [4.06, 12.15, 43.19], [1.24, 8.66, 43.19], [0.35, 8.56, 41.83], [0.34, 12.25, 41.83], [1.11, 13.67, 41.83], [3.79, 9.66, 41.83], [1.52, 11.15, 41.83], [1.24, 8.66, 40.47], [4.06, 12.15, 40.47], [2.65, 10.4, 40.07], [3.42, 13.67, 38.97], [3.29, 8.88, 38.56], [2.01, 11.92, 38.56], [1.12, 11.83, 37.2], [4.18, 8.98, 37.2], [0.34, 10.41, 37.2], [4.56, 12.92, 37.2], [0.75, 7.89, 37.2], [1.99, 11.96, 35.84], [3.28, 8.9, 35.85], [3.44, 13.68, 35.44], [2.56, 10.43, 34.38], [3.9, 12.2, 33.8], [1.18, 8.7, 33.96], [0.29, 8.57, 32.59], [0.26, 12.33, 32.5], [1.03, 13.73, 32.7], [3.68, 9.66, 32.64], [1.45, 11.23, 32.59], [1.08, 8.82, 31.22], [4.15, 12.13, 31.02], [2.58, 10.34, 30.98]], "largest_force_eV_per_A": 0.039}, "notes_on_the_results": {"warnings": ["r²SCAN inverts InSb's bands, at least with spin–orbit coupling, so its shifts are those of its p and s levels at Γ, which were told apart once beforehand. Its edges are less sure for that."]}, "run_times": ["structure search with the learned potential PET-MAD and D3 (225 atoms): 847 s on 16 vCPUs (AMD EPYC).", "r²SCAN+rVV10 potentials and edges of a bulk crystal in our DFT code, 2 runs (2 to 11 atoms): 5 to 6 s each on 16 vCPUs (AMD EPYC).", "HSE06 band edges of a bulk crystal in our DFT code, 2 runs (2 to 11 atoms): 6 to 8 s each on 16 vCPUs (AMD EPYC).", "r²SCAN+rVV10 relaxation of a slab in our DFT code, 3 runs (60 to 225 atoms): 77 to 843 s each on 16 vCPUs (AMD EPYC).", "r²SCAN+rVV10 single point of a slab in our DFT code (225 atoms): 416 s on 60 vCPUs (AMD EPYC).", "r²SCAN+rVV10 single point of a slab in our DFT code, 2 runs (60 to 165 atoms): 73 to 215 s each on 16 vCPUs (AMD EPYC)."]}